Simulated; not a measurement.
{"formula": "Ti4GeSb7", "space_group": "Pm", "property": "orbital make-up of the electronic states", "method": {"name": "r²SCAN, with Löwdin's projections of the states", "program": "our DFT code", "known_error": "In our tests on 61 crystals, our DFT code and VASP agreed within 0.05 eV on a centre and 1 point on a share nine times in ten, but another choice of orbitals often changes a share by 10 to 60% of itself, and typically moves a centre by 0.1 eV, or by 0.3 for an early metal's d and 0.7 for a metal's p."}, "notes": ["Our DFT code projects the states on free atoms' orbitals, made orthogonal by Löwdin's method, and our own script averages over energy, so counts and shares are approximate.", "A shell's centre is the mean energy of the middle 80% of its filled states, over all its element's atoms, and its marks are the means around their 10% and 90% points. Its count includes its share of the bonds, so a formally empty shell has one too.", "Energies are from the Fermi level, and states are counted down to −17 eV. A shell may have gaps between its marks, so its centre is a mean and needn't be a level. Weight in a distant band can pull a mark far out, and the centre too.", "Densities of states are of both spins, and are converged to about 5%, except beside narrow peaks and in dips. Those at the Fermi level are averaged over about 0.1 eV, so beside a steep edge they take in its tail.", "The rest of the states lies in shells that aren't named, such as most elements' outer s, or in no orbital, as between the atoms. Most metals' empty p shells aren't projected on, so their neighbours' counts and shares take in part of that weight.", "These states are calculated without spin–orbit coupling, which would split Sb 5p."], "values": {"filled_shells": {"Ti 3d": {"electrons_per_atom": 3.0, "centre_eV": -1.77, "lower_mark_eV": -5.4, "upper_mark_eV": -0.4}, "Ge 4s": {"electrons_per_atom": 1.5, "centre_eV": -8.43, "lower_mark_eV": -11.9, "upper_mark_eV": -3.0}, "Ge 4p": {"electrons_per_atom": 2.8, "centre_eV": -3.61, "lower_mark_eV": null, "upper_mark_eV": -1.1}, "Sb 5s": {"electrons_per_atom": 1.7, "centre_eV": -9.61, "lower_mark_eV": -12.1, "upper_mark_eV": -4.8}, "Sb 5p": {"electrons_per_atom": 3.4, "centre_eV": -3.43, "lower_mark_eV": -7.6, "upper_mark_eV": -1.1}}, "states_at_the_fermi_level_per_eV_per_atom": 0.36, "mean_states_per_eV_per_atom_in_ranges_from_the_fermi_level": {"−1.5 to 0 eV": 0.6, "−0.3 to 0 eV": 0.37, "0 to 0.3 eV": 0.28, "0 to 1.5 eV": 0.81}, "shares_at_the_fermi_level_percent": {"Ti 3d": 66, "Sb 5p": 23, "Sb 5s": 3, "Ge 4p": 3, "Ge 4s": 1, "the rest": 5}, "states_at_the_fermi_level_per_eV_per_atom_of_its_element": {"Ti 3d": 0.71, "Ge 4s": 0.04, "Ge 4p": 0.11, "Sb 5s": 0.018, "Sb 5p": 0.14}}, "structure": {"cell": {"a": 7.161, "b": 3.849, "c": 9.22, "beta": 90.55}, "sites": [["Ti", "1a", 0, 0, 0], ["Ti", "1a", 0.4944, 0, 0.1723], ["Ti", "1b", 0.4886, 0.5, 0.6662], ["Ti", "1b", 0.9874, 0.5, 0.4885], ["Ge", "1a", 0.1017, 0, 0.2848], ["Sb", "1a", 0.1848, 0, 0.6753], ["Sb", "1a", 0.6054, 0, 0.8796], ["Sb", "1a", 0.6786, 0, 0.4756], ["Sb", "1b", 0.3007, 0.5, 0.9885], ["Sb", "1b", 0.3584, 0.5, 0.3718], ["Sb", "1b", 0.8146, 0.5, 0.1902], ["Sb", "1b", 0.8818, 0.5, 0.7846]], "relaxed_in": "r²SCAN", "starting_structure": "a guess, made by putting other elements into another crystal's structure, and relaxing or resizing it with learned potentials"}, "ground_state": {"method": "r²SCAN", "program": "our DFT code", "energy_above_hull_meV_per_atom": 51, "magnetic_order": "none"}, "notes_on_the_results": {"notes": ["Part of Ge 4p lies far down, among the s bands, which pull its lower mark down to −9.3 eV, so that isn't given as a value.", "Within 1.5 eV of the Fermi level the density of states, per eV and atom and averaged over about 0.1 eV, is highest (1.71) at the upper end of that range. Within 1.5 eV of the Fermi level it is lowest (0.25) at +0.20 eV."]}, "run_times": {"this_property": ["Our DFT code, r²SCAN single point with density of states (12 atoms, 180 k-points, 1,071-point k-mesh for the density of states): 62 s on 16 vCPUs (AMD EPYC)."]}}